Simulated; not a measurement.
{"series": "The (22-43) twin boundary in WC type crystals", "what_changes": "the crystal", "about": "These values are gathered from the members' own records, and the series may have further members that aren't given here. A pair of members is compared in the methods that have both. The methods disagree on it if two put it in opposite orders, each by more than any stated margin, and it's otherwise too close to tell if one is within that margin. Signs are counted likewise. A percentage is null where the mean size is within the margin. Agreement between methods doesn't show that they're right.", "quantities": [{"quantity": "the boundary's energy, in J/m²"}, {"quantity": "the work of separation, in J/m²"}, {"quantity": "the excess volume, in Å³/Å²", "methods_and_checks": ["DFT at 0 K in the DFT code, on the lowest form that a search with potentials found, but for any that was set aside. r²SCAN relaxed it, and PBEsol and RPBE are single points, scaled to their own bulk volumes. The boundary has the crystal's own composition. The parted faces keep the boundary's repeat, with no larger reconstruction, and may keep part of the boundary. A larger repeat or a further search may find a weaker cut. Our energies of conducting compounds' boundaries have no lab check, as we found no usable measurement."], "members": [{"member": "MoP", "r²SCAN": 0.28}, {"member": "TaN", "r²SCAN": 0.8}, {"member": "WC", "r²SCAN": 0.37}]}]}